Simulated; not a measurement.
{"series": "The 180° wall on (21-30), an IDB* with a kink every 2½ cells, whose step moves those kinks, in AlN, with Y in place of Al, neutral, at (0.333, 0.667, 0) of the non-polar parent's cell", "what_changes": "the cell's width", "about": "These values are gathered from the members' own records, and the series may have further members that aren't given here. A pair of members is compared in the methods that have both. The methods disagree on it if two put it in opposite orders, each by more than any stated margin, and it's otherwise too close to tell if one is within that margin. Signs are counted likewise. A percentage is null where the mean size is within the margin. Agreement between methods doesn't show that they're right.", "quantities": [{"quantity": "the defect's binding energy to the wall, in eV", "methods_and_checks": ["Plane-wave PAW DFT at 0 K in the DFT code. The structures are r²SCAN+rVV10's, and the other methods are single points on those, scaled to their own lattices. No measured binding energy was found. In cells of 1.5 to 2.25 times the area, those of 54 cases in wurtzites changed on average by 7% of their mean size (one more took another form), three in PbTiO₃ by 27% and nine in HfO₂ by 23%."], "members": [{"member": "one defect to 82 Å²", "r²SCAN+rVV10": 0.071, "r²SCAN": 0.062, "PBEsol": 0.088, "LDA": 0.092, "HSE06": 0.082}, {"member": "one defect to 123 Å²", "r²SCAN+rVV10": 0.082, "r²SCAN": 0.072, "PBEsol": 0.1, "LDA": 0.105, "HSE06": 0.093}], "agreement": {"margin": 0.02, "all methods": {"on_each_member's_sign": {"agree": 2, "disagree": 0}, "on_each_pair's_order": {"agree": 0, "disagree": 0, "too_close_to_tell": 1}}, "r²SCAN against r²SCAN+rVV10": {"on_each_member's_sign": {"agree": 2, "disagree": 0}, "on_each_pair's_order": {"agree": 0, "disagree": 0, "too_close_to_tell": 1}, "mean_difference": -0.0095, "mean_absolute_difference_as_percent_of_the_mean_size": 12.4, "mean_absolute_difference_in_changes_between_members_as_percent_of_their_mean_size": null}, "PBEsol against r²SCAN+rVV10": {"on_each_member's_sign": {"agree": 2, "disagree": 0}, "on_each_pair's_order": {"agree": 0, "disagree": 0, "too_close_to_tell": 1}, "mean_difference": 0.0175, "mean_absolute_difference_as_percent_of_the_mean_size": 22.9, "mean_absolute_difference_in_changes_between_members_as_percent_of_their_mean_size": null}, "LDA against r²SCAN+rVV10": {"on_each_member's_sign": {"agree": 2, "disagree": 0}, "on_each_pair's_order": {"agree": 0, "disagree": 0, "too_close_to_tell": 1}, "mean_difference": 0.022, "mean_absolute_difference_as_percent_of_the_mean_size": 28.8, "mean_absolute_difference_in_changes_between_members_as_percent_of_their_mean_size": null}, "HSE06 against r²SCAN+rVV10": {"on_each_member's_sign": {"agree": 2, "disagree": 0}, "on_each_pair's_order": {"agree": 0, "disagree": 0, "too_close_to_tell": 1}, "mean_difference": 0.011, "mean_absolute_difference_as_percent_of_the_mean_size": 14.4, "mean_absolute_difference_in_changes_between_members_as_percent_of_their_mean_size": null}}}, {"quantity": "the barrier of the step through the defect, as the mean of its two directions, less the clean wall's, in eV", "methods_and_checks": ["Plane-wave PAW DFT at 0 K in the DFT code. The structures are r²SCAN+rVV10's, and the other methods are single points on those, scaled to their own lattices. These barriers are for a periodic cell, and none has been checked against a measurement. In AlN eight defects' effects on one changed by 100% of their mean size, on average, in a cell of twice the area."], "members": [{"member": "one defect to 82 Å²", "r²SCAN+rVV10": -0.214, "r²SCAN": -0.206, "PBEsol": -0.203, "LDA": -0.213, "HSE06": -0.204}, {"member": "one defect to 123 Å²", "r²SCAN+rVV10": -0.317, "r²SCAN": -0.314, "PBEsol": -0.294, "LDA": -0.307, "HSE06": -0.311}], "agreement": {"margin": 0.02, "all methods": {"on_each_member's_sign": {"agree": 2, "disagree": 0}, "on_each_pair's_order": {"agree": 1, "disagree": 0}}, "r²SCAN against r²SCAN+rVV10": {"on_each_member's_sign": {"agree": 2, "disagree": 0}, "on_each_pair's_order": {"agree": 1, "disagree": 0}, "mean_difference": 0.0055, "mean_absolute_difference_as_percent_of_the_mean_size": 2.1, "mean_absolute_difference_in_changes_between_members_as_percent_of_their_mean_size": 4.9}, "PBEsol against r²SCAN+rVV10": {"on_each_member's_sign": {"agree": 2, "disagree": 0}, "on_each_pair's_order": {"agree": 1, "disagree": 0}, "mean_difference": 0.017, "mean_absolute_difference_as_percent_of_the_mean_size": 6.4, "mean_absolute_difference_in_changes_between_members_as_percent_of_their_mean_size": 11.7}, "LDA against r²SCAN+rVV10": {"on_each_member's_sign": {"agree": 2, "disagree": 0}, "on_each_pair's_order": {"agree": 1, "disagree": 0}, "mean_difference": 0.0055, "mean_absolute_difference_as_percent_of_the_mean_size": 2.1, "mean_absolute_difference_in_changes_between_members_as_percent_of_their_mean_size": 8.7}, "HSE06 against r²SCAN+rVV10": {"on_each_member's_sign": {"agree": 2, "disagree": 0}, "on_each_pair's_order": {"agree": 1, "disagree": 0}, "mean_difference": 0.008, "mean_absolute_difference_as_percent_of_the_mean_size": 3.0, "mean_absolute_difference_in_changes_between_members_as_percent_of_their_mean_size": 3.9}}}, {"quantity": "the highest climb to pass the defect, in the harder direction, less the clean wall's barrier, in eV", "methods_and_checks": ["Plane-wave PAW DFT at 0 K in the DFT code. The structures are r²SCAN+rVV10's, and the other methods are single points on those, scaled to their own lattices. These barriers are for a periodic cell, and none has been checked against a measurement. In AlN eight defects' effects on one changed by 100% of their mean size, on average, in a cell of twice the area."], "members": [{"member": "one defect to 82 Å²", "r²SCAN+rVV10": 0.173, "r²SCAN": 0.162, "PBEsol": 0.178, "LDA": 0.185, "HSE06": 0.179}, {"member": "one defect to 123 Å²", "r²SCAN+rVV10": 0.166, "r²SCAN": 0.151, "PBEsol": 0.178, "LDA": 0.187, "HSE06": 0.172}], "agreement": {"margin": 0.02, "all methods": {"on_each_member's_sign": {"agree": 2, "disagree": 0}, "on_each_pair's_order": {"agree": 0, "disagree": 0, "too_close_to_tell": 1}}, "r²SCAN against r²SCAN+rVV10": {"on_each_member's_sign": {"agree": 2, "disagree": 0}, "on_each_pair's_order": {"agree": 0, "disagree": 0, "too_close_to_tell": 1}, "mean_difference": -0.013, "mean_absolute_difference_as_percent_of_the_mean_size": 7.7, "mean_absolute_difference_in_changes_between_members_as_percent_of_their_mean_size": null}, "PBEsol against r²SCAN+rVV10": {"on_each_member's_sign": {"agree": 2, "disagree": 0}, "on_each_pair's_order": {"agree": 0, "disagree": 0, "too_close_to_tell": 1}, "mean_difference": 0.0085, "mean_absolute_difference_as_percent_of_the_mean_size": 5.0, "mean_absolute_difference_in_changes_between_members_as_percent_of_their_mean_size": null}, "LDA against r²SCAN+rVV10": {"on_each_member's_sign": {"agree": 2, "disagree": 0}, "on_each_pair's_order": {"agree": 0, "disagree": 0, "too_close_to_tell": 1}, "mean_difference": 0.0165, "mean_absolute_difference_as_percent_of_the_mean_size": 9.7, "mean_absolute_difference_in_changes_between_members_as_percent_of_their_mean_size": null}, "HSE06 against r²SCAN+rVV10": {"on_each_member's_sign": {"agree": 2, "disagree": 0}, "on_each_pair's_order": {"agree": 0, "disagree": 0, "too_close_to_tell": 1}, "mean_difference": 0.006, "mean_absolute_difference_as_percent_of_the_mean_size": 3.5, "mean_absolute_difference_in_changes_between_members_as_percent_of_their_mean_size": null}}}]}